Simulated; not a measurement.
{"formula": "CaPtF5", "space_group": "C2/c", "property": "phonon spectrum", "method": {"name": "harmonic phonons by finite displacements in r²SCAN", "program": "Our DFT code for the forces and phonopy 4.13 for the interpolation, with our own scripts for the force constants and sums", "known_error": "In our tests of r²SCAN, 11 of 136 crystals with a measured structure had an imaginary mode, and in 7 crystals whose lowest mode was at 20i to 73i cm⁻¹, VASP's lay within 9 cm⁻¹ of it."}, "notes": ["The force constants are from frozen waves at 6 distinct wavevectors, on a superlattice that is at least 11 Å across.", "The LO–TO splitting is from Born charges and ε∞ found by perturbation theory in our DFT code with PBEsol+U, on the crystal as relaxed in PBEsol+U, with a U of 2.5 eV on Pt, so the longitudinal modes and the highest frequency are less sure than the rest.", "The optical frequencies at Γ are without the shift of the longitudinal modes.", "The zone's boundary is listed only where a wave doubles the cell.", "The dispersion's lines are in the reciprocal axes of the conventional cell, and run from Γ up to the wave that doubles the primitive cell. A point with * is interpolated, which is least sure for the lowest branches, and can make a real mode imaginary. At ζ = 0 the longitudinal modes have their shift for that direction.", "A negative frequency is an imaginary one.", "Wavevectors q are in the reciprocal axes of the conventional cell.", "The values leave out spin–orbit coupling.", "The remaining notes are on the crystal's structure and ground state.", "With spin–orbit coupling a gap in r²SCAN is usually too narrow, so it needn't be nearer the real one than the gap without.", "The magnetic orders were compared without spin–orbit coupling, which is strong on Pt, and can change which is lowest.", "r²SCAN can choose the wrong magnetic order, or give one to a crystal that really has none."], "caution": "Some of these results are doubtful; see the notes after them.", "structure": {"cell": {"a": 9.304, "b": 6.436, "c": 8.348, "beta": 116.82}, "sites": [["Ca", "4e", 0, 0.4642, 0.25], ["Pt", "4a", 0, 0, 0], ["F", "4e", 0, 0.1101, 0.25], ["F", "8f", 0.0039, 0.3063, 0.971], ["F", "8f", 0.2362, 0.0074, 0.62]], "relaxed_in": "r²SCAN", "starting_structure": "a guess, made by putting other elements into another crystal's structure, and relaxing or resizing it with learned potentials"}, "values": {"has_imaginary_modes": true, "most_imaginary_frequency_cm-1": -22, "most_imaginary_at": "q = (1/2, 1/2, 0)", "highest_frequency_cm-1": 660, "optical_frequencies_at_gamma_cm-1": [16, 39, 49, 66, 91, 104, 125, 126, 128, 145, 152, 156, 166, 169, 186, 196, 205, 209, 217, 218, 230, 241, 246, 253, 265, 270, 272, 300, 300, 307, 404, 493, 494, 507, 509, 558, 586, 589, 607], "highest_longitudinal_frequency_at_gamma_cm-1": 660, "frequencies_at_zone_boundary_cm-1": {"q = (1/2, 1/2, 0)": [-22, 45, 52, 63, 71, 82, 85, 90, 91, 94, 109, 129, 131, 162, 168, 177, 178, 187, 190, 204, 216, 218, 224, 224, 226, 244, 262, 270, 278, 281, 297, 299, 329, 405, 468, 480, 545, 549, 558, 592, 614, 616], "q = (1, 0, 0)": [36, 37, 37, 58, 66, 71, 79, 82, 106, 124, 126, 129, 143, 149, 154, 162, 162, 168, 186, 202, 210, 212, 221, 229, 229, 246, 254, 267, 273, 299, 304, 310, 315, 404, 494, 495, 509, 534, 565, 586, 589, 618], "q = (0, 0, 1/2)": [41, 41, 44, 44, 61, 61, 77, 77, 87, 87, 133, 133, 152, 152, 164, 164, 186, 186, 202, 202, 211, 211, 217, 217, 243, 243, 261, 261, 272, 272, 312, 312, 384, 384, 494, 494, 508, 508, 576, 576, 600, 600], "q = (1/2, 1/2, 1/2)": [43, 62, 65, 66, 72, 74, 77, 79, 86, 94, 122, 127, 145, 151, 171, 171, 180, 184, 204, 208, 213, 214, 220, 224, 232, 233, 264, 265, 277, 282, 298, 299, 380, 381, 469, 476, 548, 549, 576, 579, 600, 603], "q = (1, 0, 1/2)": [47, 47, 61, 61, 69, 69, 93, 93, 98, 98, 129, 129, 146, 146, 159, 159, 169, 169, 195, 195, 210, 210, 221, 221, 227, 227, 273, 273, 292, 292, 299, 299, 383, 383, 494, 494, 518, 518, 576, 576, 601, 601]}, "dispersion_cm-1": {"(ζ, 0, 0)": {"ζ = 0": [0, 0, 0, 16, 39, 49, 66, 91, 104, 125, 126, 128, 145, 152, 156, 167, 169, 186, 196, 205, 209, 217, 219, 230, 245, 246, 253, 265, 270, 299, 300, 300, 307, 404, 493, 494, 507, 509, 586, 589, 607, 660], "ζ = 1/2*": [12, 22, 34, 56, 56, 62, 62, 83, 97, 120, 128, 137, 138, 154, 156, 166, 176, 176, 179, 205, 214, 222, 222, 226, 229, 239, 266, 273, 277, 291, 298, 304, 310, 403, 494, 494, 512, 514, 565, 595, 601, 645], "ζ = 1": [36, 37, 37, 58, 66, 71, 79, 82, 106, 124, 126, 129, 143, 149, 154, 162, 162, 168, 186, 202, 210, 212, 221, 229, 229, 246, 254, 267, 273, 299, 304, 310, 315, 404, 494, 495, 509, 534, 565, 586, 589, 618]}, "(0, ζ, 0)": {"ζ = 0": [0, 0, 0, 16, 39, 49, 66, 91, 105, 126, 126, 128, 145, 152, 162, 166, 169, 186, 196, 205, 211, 218, 218, 230, 241, 246, 253, 265, 272, 297, 300, 300, 330, 404, 494, 507, 509, 558, 562, 589, 592, 607], "ζ = 1/2*": [34, 48, 54, 65, 66, 81, 84, 84, 89, 96, 105, 132, 137, 162, 164, 176, 179, 181, 185, 206, 218, 222, 223, 229, 234, 237, 238, 262, 277, 298, 298, 303, 327, 406, 468, 487, 549, 564, 573, 579, 583, 618], "ζ = 1": [36, 37, 37, 58, 66, 71, 79, 82, 106, 124, 126, 129, 143, 149, 154, 162, 162, 168, 186, 202, 210, 212, 221, 229, 229, 246, 254, 267, 273, 299, 304, 310, 315, 404, 494, 495, 509, 534, 565, 586, 589, 618]}, "(0, 0, ζ)": {"ζ = 0": [0, 0, 0, 16, 39, 49, 66, 91, 104, 125, 128, 141, 145, 152, 156, 166, 169, 186, 196, 205, 209, 217, 219, 230, 242, 246, 253, 270, 271, 284, 300, 300, 307, 430, 493, 495, 507, 509, 570, 586, 589, 607], "ζ = 1/4*": [21, 32, 34, 48, 48, 49, 60, 86, 94, 112, 132, 136, 147, 157, 159, 164, 176, 187, 192, 207, 209, 216, 218, 225, 242, 245, 253, 268, 270, 279, 306, 310, 330, 419, 494, 495, 507, 509, 572, 582, 594, 605], "ζ = 1/2": [41, 41, 44, 44, 61, 61, 77, 77, 87, 87, 133, 133, 152, 152, 164, 164, 186, 186, 202, 202, 211, 211, 217, 217, 243, 243, 261, 261, 272, 272, 312, 312, 384, 384, 494, 494, 508, 508, 576, 576, 600, 600]}}, "density_of_states": {"bin_width_cm-1": 40, "percent_of_modes": [2, 14, 9, 8, 11, 16, 8, 8, 1, 1, 2, 2, 4, 4, 7, 3, 0], "percent_imaginary": 0.1}, "mean_frequency_cm-1": null, "zero_point_energy_meV_per_atom": null, "vibrational_entropy_J_per_K_mol_atoms": null, "isochoric_heat_capacity_J_per_K_mol_atoms": null}, "ground_state": {"method": "r²SCAN", "program": "our DFT code", "energy_above_hull_meV_per_atom": 106, "magnetic_order": "antiferromagnetic"}, "notes_on_the_results": {"notes": ["There are imaginary modes at 1 of the 6 wavevectors that were calculated. The lowest calculated mode is 22i cm⁻¹ at q = (1/2, 1/2, 0). It has 100% of its kinetic energy on F. F moves furthest. So the crystal would probably distort at 0 K, unless zero-point motion prevents it. Heat can make such a structure stable, which harmonic phonons can't show.", "The sums over the modes don't count as values, since they need every mode to be real. With every imaginary mode taken as a real one of the same size, the sums over the zone give a mean frequency of 250 cm⁻¹, a zero-point energy of 46.5 meV per atom, and at 298 K an entropy of 28.7 and a heat capacity of 21.4 J/(K·mol of atoms). The lowest gap in the spectrum runs from 435 to 468 cm⁻¹.", "The forces are those of its calculated antiferromagnetic order at 0 K.", "The remaining notes are on the crystal's structure and ground state.", "Without a U, the gap in r²SCAN of a compound with moments on an open d shell can be several times too narrow."]}, "run_times": {"this_property": ["Our DFT code, r²SCAN single point, 108 runs (spin-polarised): from 12 s (14 atoms, 120 k-points) to 77 s (28 atoms, 60 k-points) on 16 vCPUs, summing to 73 min.", "Our DFT code, PBEsol+U single point, 4 runs (14 atoms, spin-polarised): from 12 s (30 k-points, light settings) to 19 s (48 k-points) on 4 vCPUs (Intel Xeon), summing to 61 s.", "Our DFT code, PBEsol+U single point (14 atoms, 189 k-points, spin-polarised): 17 s on 16 vCPUs (Intel Xeon).", "Our DFT code, PBEsol+U search for the lowest filling of the orbitals, 2 runs (14 atoms, 15 k-points, spin-polarised, light settings): 7 to 9 s each on 4 vCPUs (Intel Xeon).", "Our DFT code, PBEsol+U relaxation (14 atoms, 48 k-points, spin-polarised, 5 steps): 10 s on 16 vCPUs (Intel Xeon).", "Our DFT code, PBEsol+U single point with band energies, 3 runs (14 atoms, 189 k-points, spin-polarised): from 14 s (bands at 90 k-points) to 63 s (bands at 178 k-points) on 16 vCPUs (Intel Xeon), summing to 96 s.", "Our DFT code, PBEsol+U DFPT permittivity and Born charges with their ground state (14 atoms, 75 k-points, further k-points of its own for the field's response, spin-polarised): 84 s on 16 vCPUs (Intel Xeon).", "phonopy, phonon spectrum and thermal properties from given force constants (14 atoms): 17 s on 4 vCPUs (Intel Xeon).", "phonopy, phonon density of states from given force constants (14 atoms): 9 s on 4 vCPUs (Intel Xeon).", "phonopy, phonon dispersion from given force constants (14 atoms): 2 s on 4 vCPUs (Intel Xeon).", "Together these used 21 vCPU-hours."]}}